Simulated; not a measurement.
{"material": "Cmcm LaRh(010) on R-3 La₄Ti₃O₁₂(0001)", "family": "metals on semiconductors and insulators", "design": {"substrate": "La4Ti3O12", "film": "LaRh", "fit": 1}, "method": "One abrupt interface between two stoichiometric slabs in vacuum, at 0 K, with the film strained to the substrate. Each crystal was relaxed beforehand in r²SCAN+rVV10 in VASP. The learned potential PET-MAD ranked its faces and endings, and with D3 chose the arrangement, and but for a ferromagnet set the film's thinning and inner displacements and each slab's far face, which DFT holds as they are. r²SCAN+rVV10 in our DFT code (PAW, 480 eV, dipole correction) relaxed up to 6 Å on each side of the interface, and the same atoms of each slab alone, for up to three pairs of endings. The values are those of the pair with the highest work of separation less what its two cuts cost in the potential. Band edges are those of the unstrained bulk crystals in HSE06, plus any spin–orbit shift from r²SCAN in VASP, lined up by the atoms' potentials in each slab's middle, and followed to the interface along any field there.", "check_against_measurements": {"summary": "The barriers were compared with published measurements on 249 pairs, whatever face was measured and with a pair's two barriers related by its measured gap, and were 0.45 eV off for electrons and 0.53 for holes (root mean square), with the largest misses on wide gaps. Their differences between two substrates under one metal beat predicting none, though for electrons only narrowly without the gaps of over 5 eV, but those between two metals on one substrate didn't: they were 0.44 eV off against 0.38, though 70% of those measured at 0.2 eV or more had the right sign. The works were compared with those of 62 pairs, mostly from liquid drops on ceramics or glass and then raised by 28% (the median by which the solid metals' calculated surface energies exceed their liquids' measured surface tensions), and were 0.76 J/m² too high on average, most of all on nitrides, SiC and diamond, and their differences were worse than predicting none (1.04 against 0.54 J/m²). The dipole is unchecked. Where two metals' barriers were calculated to differ by 0.65 eV or more, the measured difference was typically a third of that, so a ranking of metals is the calculation's, and may not hold in real contacts. The 25 electron barriers that were calculated at 0.6 eV or less, with 1.5 eV or more for holes, were 0.5 eV too low on average. About a fifth of the library was added after this comparison: most of its magnets, ordered alloys and semimetals, every crystal of over 24 atoms, and those with Pr, Nd or a noble gas. Eleven electron barriers with those metals, seven of them Cr's, were then 0.77 eV off, or 0.43 without Cr on BN, which was 2.2 eV too low. Three more were stopped unfinished.", "properties": {"electron barrier": {"bar": "missed, with an error in a change of substrate of 0.63 eV, against a bar of 0.40 and 1.31 for predicting no change", "least_change_taken_as_resolved": "0.65 eV"}, "hole barrier": {"bar": "missed, with an error in a change of substrate of 0.80 eV, against a bar of 0.40 and 1.71 for predicting no change", "least_change_taken_as_resolved": "0.8 eV"}}, "failed": {"a barrier's change between two metals on one substrate": "an error of 0.44 eV, against a bar of 0.40 and 0.38 for predicting no change", "work of separation": "an error in a change of 1.04 J/m², against a bar of 0.45 and 0.54 for predicting no change"}}, "known_limit": "Against measurements of liquid metals on crystals with a gap, this method's works of separation did worse than predicting no change. They are those of ideal, clean faces, and can be many times the measured ones, above all on diamond, SiC and nitrides. Our DFT code often warns that a k-mesh, which is shifted off Γ, lacks the crystal's symmetry. For 107 bulk crystals with that warning, the HSE06 gaps were within 0.1 eV of VASP's. Its effect on the slabs is untested.", "warnings": ["Nothing tests whether the two crystals would react, or whether this interface could be grown. Other faces, endings or oxygen contents can give very different values."], "caution": "Some of these results are doubtful; see the notes after them.", "substrate": {"formula": "La4Ti3O12", "space_group": "R-3", "lattice_lengths_A": [5.55, 5.55, 26.082], "face": "(0001)", "cells_in_the_ending": 1, "outer_planes_before_relaxing": "La, O₃ at 0.3 Å, Ti at 1.1 Å, LaO₃ at 2.4 Å", "hse06_gap_eV": 4.5, "spin_orbit_coupling_included": true, "bare_ionisation_energy_eV": 6.14, "bare_electron_affinity_eV": 1.64}, "film": {"formula": "LaRh", "space_group": "Cmcm", "lattice_lengths_A": [3.966, 11.513, 4.098], "face": "(010)", "cells_in_the_ending": 1, "outer_planes_before_relaxing": "La, Rh at 0.6 Å, Rh at 2.6 Å", "bare_work_function_eV": 2.78}, "fit": "5 cells of LaRh(010) on 3 of La₄Ti₃O₁₂(0001), with [10-1] along [1-210], in 80.0 Å² and 211 atoms; the film is strained by +1.8% and −3.2% in the plane and +1.4% along its normal", "values": {"electron_barrier_eV": 0.41, "hole_barrier_eV": 4.09, "work_of_separation_J_per_m2": 1.61, "shortest_distance_across_A": 2.44, "interface_dipole_eV": 0.73}, "standard_errors": {"electron_barrier_eV": 0.2, "hole_barrier_eV": 0.2}, "definitions": {"electron_barrier_eV": "The substrate's conduction edge less the Fermi level.", "hole_barrier_eV": "The Fermi level less the substrate's valence edge.", "work_of_separation_J_per_m2": "The energy to part the interface into two relaxed slabs, with the film still strained.", "shortest_distance_across_A": "The shortest distance between an atom of the substrate and one of the film.", "interface_dipole_eV": "How far joining raises the film's levels against the substrate's, from where a common vacuum level puts them.", "standard_errors": "Rough allowances for tied endings, a field in a slab or charge in r²SCAN's bands. They aren't statistical, and leave out the method's own error."}, "search": ["the learned potential PET-MAD, with D3's dispersion, relaxed 32 placings, and has a work of separation of 2.00 J/m² for this one", "La₄Ti₃O₁₂ ends, before relaxing and in one cell of its face, in La, O₃ at 0.3 Å, Ti at 1.1 Å, LaO₃ at 2.4 Å", "LaRh ends, before relaxing and in one cell of its face, in La, Rh at 0.6 Å, Rh at 2.6 Å"], "other_endings": [], "bonding": "shortest distance across 2.44 Å (La–O, the film's atom first); contacts within 1.17 times their covalent radii and 0.7 Å of both atoms' shortest: La–O 16.2 per nm² at 2.44–2.90 Å, Rh–La 5.0 per nm² at 2.86–3.51 Å, La–Ti 2.5 per nm² at 3.24–3.30 Å", "structure": {"cell_A": [[5.55, 0.0, 0.0], [-2.775, 14.418, 0.0], [0.0, 0.0, 48.0]], "symbols": "La O O O Ti La O O O Ti O O O La Ti O O O La La O O O Ti La O O O Ti O O O La Ti O O O La La O O O Ti La O O O Ti O O O La Ti O O O La La O O O Ti La O O O Ti O O O La Ti O O O La La O O O Ti La O O O Ti O O O La Ti O O O La La O O O Ti La O O O Ti O O O La Ti O O O La La O O O Ti La O O O Ti O O O La Ti O O O La La O O O Ti La O O O Ti O O O La Ti O O O La La O O O Ti La O O O Ti O O O La Ti O O O La La Rh Rh La La Rh Rh La La Rh Rh La La Rh Rh La La Rh Rh La La Rh Rh La La Rh Rh La La Rh Rh La La Rh Rh La La Rh Rh La", "substrate_atoms": 171, "positions_from_the_learned_potential_A": [[-0.0, 3.21, 6.51], [3.93, 0.42, 6.54], [1.17, 1.2, 6.54], [3.22, 3.19, 6.54], [2.77, 1.6, 7.32], [2.77, 4.81, 8.45], [1.53, 2.73, 8.65], [4.36, 2.11, 8.66], [-0.36, 4.77, 8.65], [0.0, 3.2, 9.79], [4.01, 3.71, 10.85], [1.22, 4.29, 10.84], [0.34, 1.61, 10.85], [2.77, 1.6, 10.95], [2.77, 4.81, 12.13], [4.31, 1.14, 12.94], [1.6, 0.5, 12.94], [2.41, 3.17, 12.94], [0.0, 3.2, 13.25], [2.77, 1.6, 14.94], [4.01, 3.67, 15.25], [1.17, 4.3, 15.25], [0.37, 1.64, 15.25], [0.0, 0.0, 16.06], [-0.0, 3.2, 17.25], [4.32, 1.08, 17.36], [1.55, 0.52, 17.36], [2.45, 3.2, 17.36], [2.77, 1.6, 18.44], [1.23, 2.12, 19.52], [4.0, 2.68, 19.52], [3.1, 0.0, 19.52], [0.0, 0.0, 19.64], [-0.0, 3.2, 20.82], [4.31, 4.34, 21.64], [1.6, 3.71, 21.64], [5.18, 1.57, 21.64], [2.77, 1.6, 21.94], [2.77, 4.81, 23.64], [1.24, 2.07, 23.94], [3.95, 2.7, 23.94], [3.14, 0.04, 23.94], [0.0, 3.2, 24.76], [2.78, 1.6, 25.87], [4.33, 4.29, 26.05], [1.56, 3.74, 26.03], [-0.31, 1.63, 26.14], [2.77, 14.39, 27.13], [4.01, 0.43, 28.32], [1.2, 0.99, 28.32], [3.1, 3.17, 28.16], [0.02, 3.19, 28.36], [2.78, 1.59, 29.43], [1.59, 2.71, 30.37], [4.27, 2.18, 30.38], [-0.31, 4.83, 30.32], [-0.0, 0.12, 30.6], [2.77, 8.02, 6.51], [1.16, 5.23, 6.54], [3.95, 6.0, 6.54], [0.45, 8.0, 6.54], [-0.0, 6.41, 7.32], [-0.0, 9.61, 8.45], [-1.24, 7.53, 8.65], [1.59, 6.92, 8.66], [2.42, 9.57, 8.65], [2.78, 8.01, 9.79], [1.23, 8.52, 10.85], [-1.56, 9.1, 10.84], [3.11, 6.42, 10.85], [0.0, 6.41, 10.95], [-0.0, 9.61, 12.13], [1.54, 5.94, 12.94], [4.38, 5.31, 12.94], [-0.37, 7.97, 12.94], [2.77, 8.01, 13.25], [-0.0, 6.41, 14.94], [1.24, 8.48, 15.25], [-1.6, 9.11, 15.25], [3.14, 6.44, 15.25], [2.77, 4.81, 16.06], [2.77, 8.01, 17.25], [1.55, 5.89, 17.36], [4.32, 5.33, 17.36], [-0.32, 8.01, 17.36], [-0.0, 6.41, 18.44], [4.0, 6.93, 19.52], [1.23, 7.49, 19.52], [0.32, 4.81, 19.52], [2.77, 4.81, 19.64], [2.77, 8.01, 20.82], [1.54, 9.15, 21.64], [-1.17, 8.51, 21.64], [2.41, 6.37, 21.64], [-0.0, 6.41, 21.94], [-0.0, 9.61, 23.64], [4.01, 6.87, 23.94], [1.17, 7.51, 23.94], [0.37, 4.84, 23.94], [2.77, 8.01, 24.76], [0.0, 6.42, 25.89], [1.52, 9.12, 26.04], [-1.28, 8.57, 26.11], [2.46, 6.44, 26.07], [2.78, 4.81, 27.04], [1.26, 5.29, 28.21], [4.0, 5.87, 28.21], [0.35, 7.97, 28.16], [2.8, 8.02, 28.34], [0.03, 6.45, 29.45], [-1.21, 7.52, 30.33], [1.61, 6.92, 30.33], [2.49, 9.67, 30.59], [2.82, 4.76, 30.24], [-0.0, 12.82, 6.51], [-1.62, 10.04, 6.54], [1.17, 10.81, 6.54], [-2.33, 12.81, 6.54], [2.77, 11.22, 7.32], [5.55, 0.0, 8.45], [1.53, 12.34, 8.65], [-1.19, 11.72, 8.66], [-0.36, 14.38, 8.65], [0.0, 12.82, 9.79], [-1.54, 13.33, 10.85], [1.22, 13.91, 10.84], [0.34, 11.23, 10.85], [2.77, 11.21, 10.95], [2.77, 14.42, 12.13], [-1.24, 10.75, 12.94], [1.6, 10.11, 12.94], [2.41, 12.78, 12.94], [-0.0, 12.82, 13.25], [2.77, 11.21, 14.94], [-1.54, 13.28, 15.25], [1.17, 13.92, 15.25], [0.37, 11.25, 15.25], [0.0, 9.61, 16.06], [-0.0, 12.82, 17.25], [-1.23, 10.69, 17.36], [1.55, 10.14, 17.36], [2.45, 12.81, 17.36], [2.77, 11.21, 18.44], [1.23, 11.74, 19.52], [-1.55, 12.29, 19.52], [3.1, 9.61, 19.52], [0.0, 9.61, 19.64], [-0.0, 12.82, 20.82], [-1.24, 13.95, 21.64], [1.6, 13.32, 21.64], [-0.37, 11.18, 21.64], [2.77, 11.21, 21.94], [-2.77, 14.42, 23.64], [1.24, 11.68, 23.94], [-1.6, 12.31, 23.94], [3.14, 9.65, 23.94], [0.0, 12.82, 24.76], [2.78, 11.22, 25.87], [-1.24, 13.9, 26.07], [1.53, 13.35, 26.08], [-0.31, 11.26, 26.15], [0.01, 9.6, 27.13], [-1.47, 10.11, 28.37], [1.25, 10.61, 28.31], [-2.45, 12.76, 28.21], [-0.0, 12.77, 28.35], [2.78, 11.24, 29.48], [1.55, 12.29, 30.46], [-1.27, 11.8, 30.49], [2.47, 0.14, 30.63], [0.02, 9.63, 30.55], [2.8, 10.61, 41.49], [0.03, 10.6, 40.9], [1.43, 12.04, 38.87], [-1.36, 12.05, 38.32], [1.39, 12.05, 35.82], [-1.37, 12.03, 35.2], [0.01, 10.23, 33.29], [2.8, 11.07, 32.69], [2.8, 4.84, 41.49], [0.03, 4.84, 40.9], [1.43, 6.27, 38.87], [4.19, 6.28, 38.32], [1.42, 6.34, 35.82], [4.12, 6.13, 35.27], [2.85, 4.87, 33.2], [0.05, 4.74, 32.73], [0.03, 7.73, 41.49], [2.81, 7.72, 40.9], [-1.35, 9.15, 38.87], [1.42, 9.16, 38.32], [-1.3, 9.13, 35.76], [1.7, 9.24, 35.18], [0.15, 7.6, 33.59], [2.84, 7.63, 32.4], [0.03, 13.49, 41.49], [2.81, 13.49, 40.9], [1.43, 0.5, 38.87], [4.19, 0.51, 38.32], [1.34, 0.48, 35.78], [3.9, 0.46, 35.25], [2.7, 13.78, 33.33], [0.01, 12.95, 32.44], [0.03, 1.96, 41.49], [2.81, 1.95, 40.9], [4.2, 3.39, 38.87], [1.42, 3.39, 38.32], [4.23, 3.37, 35.88], [1.55, 3.55, 35.3], [0.01, 1.99, 33.62], [2.78, 2.06, 32.66]], "relaxed_positions_A": [[0.0, 3.21, 6.51], [3.93, 0.42, 6.54], [1.17, 1.2, 6.54], [3.22, 3.19, 6.54], [2.77, 1.6, 7.32], [2.77, 4.81, 8.45], [1.53, 2.73, 8.65], [4.36, 2.11, 8.66], [-0.36, 4.77, 8.65], [0.0, 3.2, 9.79], [4.01, 3.71, 10.85], [1.22, 4.29, 10.84], [0.34, 1.61, 10.85], [2.77, 1.6, 10.95], [2.77, 4.81, 12.13], [4.31, 1.14, 12.94], [1.6, 0.5, 12.94], [2.41, 3.17, 12.94], [0.0, 3.2, 13.25], [2.77, 1.6, 14.94], [4.01, 3.67, 15.25], [1.17, 4.3, 15.25], [0.37, 1.64, 15.25], [0.0, 0.0, 16.06], [0.0, 3.2, 17.25], [4.32, 1.08, 17.36], [1.55, 0.52, 17.36], [2.45, 3.2, 17.36], [2.77, 1.6, 18.44], [1.23, 2.12, 19.52], [4.0, 2.68, 19.52], [3.1, 0.0, 19.52], [0.0, 0.0, 19.64], [0.0, 3.2, 20.82], [4.31, 4.34, 21.64], [1.6, 3.71, 21.64], [5.18, 1.57, 21.64], [2.77, 1.6, 21.94], [2.77, 4.81, 23.64], [1.24, 2.07, 23.94], [3.95, 2.7, 23.94], [3.14, 0.04, 23.94], [0.0, 3.2, 24.76], [2.78, 1.59, 25.91], [4.33, 4.29, 26.04], [1.56, 3.73, 26.03], [-0.32, 1.62, 26.1], [2.77, 14.4, 27.13], [4.0, 0.47, 28.28], [1.21, 1.03, 28.27], [3.1, 3.18, 28.16], [0.01, 3.19, 28.35], [2.77, 1.61, 29.45], [1.58, 2.72, 30.37], [4.26, 2.18, 30.39], [-0.33, 4.83, 30.31], [-0.01, 0.14, 30.58], [2.77, 8.02, 6.51], [1.16, 5.23, 6.54], [3.95, 6.0, 6.54], [0.45, 8.0, 6.54], [-0.0, 6.41, 7.32], [-0.0, 9.61, 8.45], [-1.24, 7.53, 8.65], [1.59, 6.92, 8.66], [2.42, 9.57, 8.65], [2.78, 8.01, 9.79], [1.23, 8.52, 10.85], [-1.56, 9.1, 10.84], [3.11, 6.42, 10.85], [0.0, 6.41, 10.95], [0.0, 9.61, 12.13], [1.54, 5.94, 12.94], [4.38, 5.31, 12.94], [-0.37, 7.97, 12.94], [2.77, 8.01, 13.25], [0.0, 6.41, 14.94], [1.24, 8.48, 15.25], [-1.6, 9.11, 15.25], [3.14, 6.44, 15.25], [2.77, 4.81, 16.06], [2.77, 8.01, 17.25], [1.55, 5.89, 17.36], [4.32, 5.33, 17.36], [-0.32, 8.01, 17.36], [0.0, 6.41, 18.44], [4.0, 6.93, 19.52], [1.23, 7.49, 19.52], [0.32, 4.81, 19.52], [2.77, 4.81, 19.64], [2.77, 8.01, 20.82], [1.54, 9.15, 21.64], [-1.17, 8.51, 21.64], [2.41, 6.37, 21.64], [0.0, 6.41, 21.94], [0.0, 9.61, 23.64], [4.01, 6.87, 23.94], [1.17, 7.51, 23.94], [0.37, 4.84, 23.94], [2.77, 8.01, 24.76], [-0.0, 6.42, 25.92], [1.53, 9.11, 26.05], [-1.26, 8.56, 26.09], [2.45, 6.43, 26.04], [2.78, 4.81, 27.05], [1.23, 5.31, 28.19], [4.0, 5.9, 28.18], [0.35, 7.99, 28.19], [2.79, 8.04, 28.34], [0.02, 6.45, 29.45], [-1.24, 7.51, 30.33], [1.59, 6.91, 30.35], [2.49, 9.67, 30.57], [2.81, 4.78, 30.25], [0.0, 12.82, 6.51], [-1.62, 10.04, 6.54], [1.17, 10.81, 6.54], [-2.33, 12.81, 6.54], [2.77, 11.22, 7.32], [5.55, 0.0, 8.45], [1.53, 12.34, 8.65], [-1.19, 11.72, 8.66], [-0.36, 14.38, 8.65], [0.0, 12.82, 9.79], [-1.54, 13.33, 10.85], [1.22, 13.91, 10.84], [0.34, 11.23, 10.85], [2.77, 11.21, 10.95], [2.77, 14.42, 12.13], [-1.24, 10.75, 12.94], [1.6, 10.11, 12.94], [2.41, 12.78, 12.94], [0.0, 12.82, 13.25], [2.77, 11.21, 14.94], [-1.54, 13.28, 15.25], [1.17, 13.92, 15.25], [0.37, 11.25, 15.25], [0.0, 9.61, 16.06], [0.0, 12.82, 17.25], [-1.23, 10.69, 17.36], [1.55, 10.14, 17.36], [2.45, 12.81, 17.36], [2.77, 11.21, 18.44], [1.23, 11.74, 19.52], [-1.55, 12.29, 19.52], [3.1, 9.61, 19.52], [0.0, 9.61, 19.64], [0.0, 12.82, 20.82], [-1.24, 13.95, 21.64], [1.6, 13.32, 21.64], [-0.37, 11.18, 21.64], [2.77, 11.21, 21.94], [-2.77, 14.42, 23.64], [1.24, 11.68, 23.94], [-1.6, 12.31, 23.94], [3.14, 9.65, 23.94], [0.0, 12.82, 24.76], [2.78, 11.22, 25.92], [-1.24, 13.9, 26.06], [1.53, 13.35, 26.07], [-0.31, 11.25, 26.11], [0.01, 9.62, 27.13], [-1.51, 10.13, 28.31], [1.24, 10.65, 28.29], [-2.45, 12.78, 28.23], [-0.0, 12.79, 28.4], [2.79, 11.25, 29.5], [1.56, 12.32, 30.45], [-1.24, 11.77, 30.48], [2.45, 0.12, 30.59], [0.02, 9.59, 30.54], [2.82, 10.58, 41.69], [0.04, 10.57, 41.1], [1.44, 12.01, 39.07], [-1.35, 12.01, 38.52], [1.39, 12.02, 35.97], [-1.33, 12.02, 35.28], [0.01, 10.23, 33.33], [2.79, 11.02, 32.74], [2.82, 4.81, 41.69], [0.04, 4.81, 41.1], [1.44, 6.24, 39.07], [4.2, 6.25, 38.52], [1.45, 6.26, 35.96], [4.17, 6.17, 35.34], [2.87, 4.83, 33.29], [0.07, 4.7, 32.71], [0.04, 7.7, 41.69], [2.82, 7.69, 41.1], [-1.34, 9.12, 39.07], [1.43, 9.13, 38.52], [-1.33, 9.12, 35.9], [1.63, 9.18, 35.24], [0.12, 7.6, 33.59], [2.84, 7.61, 32.47], [0.04, 13.46, 41.69], [2.82, 13.46, 41.1], [1.44, 0.47, 39.07], [4.2, 0.48, 38.52], [1.41, 0.46, 35.92], [4.01, 0.48, 35.33], [2.69, 13.7, 33.38], [0.01, 12.96, 32.46], [0.04, 1.93, 41.69], [2.82, 1.92, 41.1], [4.21, 3.36, 39.07], [1.43, 3.36, 38.52], [4.21, 3.38, 36.02], [1.49, 3.45, 35.38], [0.07, 1.9, 33.62], [2.79, 2.06, 32.71]], "largest_force_eV_per_A": 0.056}, "notes_on_the_results": {"warnings": ["The Fermi level has reached r²SCAN's own conduction band, whose carriers hold it back, so the barriers are less sure. The edges are read just behind the relaxed atoms.", "The interface has rearranged, moving an atom of Rh in LaRh by 2.9 Å. The work includes that, and another search could end elsewhere."]}, "run_times": ["structure search with the learned potential PET-MAD and D3 (211 atoms): 556 s on 16 vCPUs (AMD EPYC).", "r²SCAN+rVV10 potentials and edges of a bulk crystal in our DFT code (19 atoms): 8 s on 16 vCPUs (AMD EPYC).", "HSE06 band edges of a bulk crystal in our DFT code (19 atoms): 15 s on 60 vCPUs (AMD EPYC).", "r²SCAN+rVV10 relaxation of a slab in our DFT code, 2 runs (171 to 211 atoms): 330 to 1,249 s each on 16 vCPUs (AMD EPYC, Intel Xeon).", "r²SCAN+rVV10 single point of a slab in our DFT code (211 atoms): 351 s on 60 vCPUs (AMD EPYC).", "r²SCAN+rVV10 single point of a slab in our DFT code (171 atoms): 200 s on 16 vCPUs (AMD EPYC).", "r²SCAN+rVV10 relaxation of a slab in our DFT code (40 atoms): 145 s on 16 vCPUs (AMD EPYC).", "r²SCAN+rVV10 single point of a slab in our DFT code (40 atoms): 100 s on 16 vCPUs (AMD EPYC)."]}